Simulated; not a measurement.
{"property": "binding of a point defect to a dislocation", "host": "Ta", "host_structure": "bcc", "dislocation": "1/2⟨111⟩ screw dislocation", "burgers_vector": "1/2⟨111⟩, 2.84 Å long", "line": "⟨111⟩", "defect": "Mn in place of Ta", "series": ["Substitutes for Ta, and its vacancy, at the 1/2⟨111⟩ screw dislocation in Ta, by defect", "Mn in place of Ta at the dislocations of Ta, by dislocation", "Substitutional Mn at the 1/2⟨111⟩ screw dislocation in bcc elements, by host"], "definition": "The defect's energy in the perfect crystal less that at its best place found at the core, each over the same cell without it, so that a positive value means attraction. The defect is defined by the atoms added and removed, and may take any shape.", "cell": "A periodic cell of 405 atoms, 8.5 Å long along the line, has two straight dislocations of opposite sign. Each lies 20 Å from the nearest other, and the cell was strained to cancel its mean normal stresses across the line, which leaves shear stresses of up to 0.2 GPa. One dislocation takes the defect.", "method": "Plane-wave PAW DFT in our DFT code, at 0 K, with no vibrations or spin–orbit coupling. Every run has a cutoff of 330 eV (the middle of its fade, and below the program's default for many elements), with our DFT code's larger frozen core for Ta, and Gaussian smearing of 0.25 eV. PBEsol relaxed the structures, at its own lattice. The values in r²SCAN and RPBE are single points on those, scaled to each one's own volume. Each supercell's energy follows our DFT code's search for lower electronic states, magnetic ones included. The reference is a perfect supercell of 216 atoms with the same length along the line. Forces are under 0.02 eV/Å, with the atoms over 11 Å across the line from the defect held, on a 1×1×2 k-mesh that is shifted by a quarter step. Half-shifted meshes of 2×2×7 and 3×3×7 in the two cells, run from the same moments with no new search, change PBEsol's binding by -0.02 eV, which is added to each method's value. They also decide between places within 0.08 eV.", "search": "At the core the learned potential PET-OMat made 29 relaxations, from unlike sites and from random leaps. DFT relaxed 5 structures: the lowest of those and some sites picked for their strain or bonding. The perfect crystal was searched likewise, with 1 in DFT.", "known_errors": "This kind of calculation narrowly missed its check against measurements. r²SCAN gave 9 of 13 bindings within a factor of 1.5 (median error 18%), while H in Al, N in Fe, O in Ta and Ag in Al were 36 to 70% too weak. Differences between like cases had 13 of 16 signs right, but a median error of 53%, where 50% was allowed. That covers only the hosts Al, Fe, Ni, Cu, Ag, Ta and W. In a test with embedded-atom potentials, this cell bound a vacancy 1% more strongly in W and 7% more strongly in Fe than a cell over twice as wide. In 5 DFT repeats, a line at least half as long again changed the binding by 0.015 eV (3%) on average. In 11 random cases, a search twice as wide and from another seed changed none by over 0.03 eV (3%). On nine bindings in Al, Cu, Mo and W, eight of them in smaller cells, r²SCAN in VASP differed by 0.012 eV (2%) on average, and by at most 0.035 eV (9%). On 27 in Al, Nb and Ta it differed by 0.029 eV (4%) on average, and most for Fe, whose moments differed too: by 0.12 eV (14%) in Ta, and by 0.23 eV in Nb, where our DFT code found no binding. In 58 tests of r²SCAN, PBEsol and RPBE on small cells, these settings gave forces within 0.5% of those at 600 eV with the default cores.", "binding_energy_eV": {"PBEsol": 0.03, "r²SCAN": 0.04, "RPBE": 0.04}, "agreement": "At least one is within 0.03 eV of zero, so the sign is unsure. They span 0.01 eV, or 27% of their mean size.", "by_place": {"about": "PBEsol's binding at each unlike place that it relaxed, on the relaxations' mesh, plus the finer meshes' change of the best place's binding. So the other rows can be 0.1 eV off.", "columns": ["x from the core's middle (Å)", "y", "the clean site's volume (% over the crystal's)", "nearest atoms", "binding (eV)"], "rows": [[-1.6, -5.6, -0.3, "10 Ta at 2.64–3.19 Å", 0.03], [2.6, 1.5, 0.6, "10 Ta at 2.62–3.13 Å", 0.03], [-3.0, 1.5, 0.5, "10 Ta at 2.62–3.14 Å", 0.02], [-9.6, -10.2, 0.1, "14 Ta at 2.72–3.31 Å", -0.01, "between the dislocations"], [-0.3, 1.5, 2.5, "11 Ta at 2.61–3.26 Å", -0.21]]}, "structures_in_PBEsol": {"about": "Of the main states. Atoms are given in Å from the guest, with z along the line, and at the core y normal to {110}. The crystal's nearest neighbours are 2.84 Å apart. A Löwdin charge depends on its basis, and suits only a comparison of the two places.", "clean_core": {"atoms_unlike_the_crystal's_by_common_neighbour_analysis_in_2.84_ang_of_line": {"other": 3}}, "at_the_core": {"ang_from_the_core's_middle": 5.8, "clean_site's_Voronoi_volume_percent_over_the_crystal's": -0.3, "nearest_atoms": "10 Ta at 2.64–3.19 Å", "ang_off_its_site": 0.01, "host_atoms_that_moved_over_0.3_bonds": 0, "Lowdin_charge_e": 0.35, "moment_added_to_the_cell_muB": 0.0, "atoms": ["Mn 0.00 0.00 0.00", "Ta 1.30 2.16 -0.80", "Ta -1.28 2.22 0.75", "Ta -1.28 -2.23 0.86", "Ta 1.30 -2.23 -0.82", "Ta 0.00 0.00 2.77", "Ta 0.00 -0.01 -2.77", "Ta -2.60 0.00 -1.09", "Ta 2.63 -0.01 1.12", "Ta -2.68 0.00 1.73", "Ta 2.70 -0.01 -1.70", "Ta -1.33 -2.33 -1.97", "Ta 1.35 2.28 2.02", "Ta 1.35 -2.33 2.00", "Ta -1.34 2.33 -2.09"]}, "in_the_perfect_crystal": {"nearest_atoms": "14 Ta at 2.74–3.30 Å", "ang_off_its_site": 0.0, "host_atoms_that_moved_over_0.3_bonds": 0, "Lowdin_charge_e": 0.34, "moment_added_to_the_cell_muB": 0.0, "atoms": ["Mn 0.00 0.00 0.00", "Ta -1.29 -2.23 0.92", "Ta 1.29 2.24 -0.92", "Ta 1.29 -2.24 -0.92", "Ta -1.29 2.24 0.92", "Ta -2.58 0.00 -0.92", "Ta 2.58 0.00 0.92", "Ta 0.00 0.00 2.77", "Ta 0.00 0.00 -2.77", "Ta -1.34 -2.32 -1.91", "Ta 1.34 2.33 1.91", "Ta 1.34 -2.32 1.91", "Ta -2.69 0.00 1.91", "Ta -1.34 2.33 -1.91", "Ta 2.69 0.00 -1.91"]}}, "run_times": ["PBEsol relaxation of the host alone in the dipole's cell, with a search for lower electronic states, in our DFT code (405 atoms): 93 s on one H100.", "a search of a defect's sites and shapes, with the learned potential PET-OMat, 2 runs (216 to 405 atoms): 68 to 82 s each on 16 vCPUs (AMD EPYC).", "PBEsol relaxation of the defect in the dipole's cell, with a search for lower electronic states, in our DFT code, 5 runs (405 atoms): 71 to 98 s each on one H100.", "PBEsol single point of the host alone in the dipole's cell, on a finer mesh, in our DFT code (405 atoms): 29 s on one H200.", "PBEsol single point of the defect in the dipole's cell, on a finer mesh, in our DFT code, 3 runs (405 atoms): 30 to 37 s each on one H100.", "r²SCAN single point of the defect in the dipole's cell, with a search for lower electronic states, in our DFT code (405 atoms): 123 s on one H100.", "r²SCAN single point of the host alone in the dipole's cell, with a search for lower electronic states, in our DFT code (405 atoms): 117 s on one H200.", "RPBE single point of the defect in the dipole's cell, with a search for lower electronic states, in our DFT code (405 atoms): 56 s on one H100.", "RPBE single point of the host alone in the dipole's cell, with a search for lower electronic states, in our DFT code (405 atoms): 63 s on one H200.", "PBEsol relaxation of the host alone in the perfect supercell, with a search for lower electronic states, in our DFT code (216 atoms): 680 s on 16 vCPUs (AMD EPYC).", "PBEsol relaxation of the defect in the perfect supercell, with a search for lower electronic states, in our DFT code (216 atoms): 735 s on 16 vCPUs (AMD EPYC).", "PBEsol single point of the host alone in the perfect supercell, on a finer mesh, in our DFT code (216 atoms): 20 s on one H200.", "PBEsol single point of the defect in the perfect supercell, on a finer mesh, in our DFT code (216 atoms): 22 s on one H100.", "r²SCAN single point of the defect in the perfect supercell, with a search for lower electronic states, in our DFT code (216 atoms): 3,313 s on 16 vCPUs (AMD EPYC).", "r²SCAN single point of the host alone in the perfect supercell, with a search for lower electronic states, in our DFT code (216 atoms): 1,587 s on 16 vCPUs (AMD EPYC).", "RPBE single point of the defect in the perfect supercell, with a search for lower electronic states, in our DFT code (216 atoms): 552 s on 16 vCPUs (AMD EPYC).", "RPBE single point of the host alone in the perfect supercell, with a search for lower electronic states, in our DFT code (216 atoms): 688 s on 16 vCPUs (AMD EPYC)."]}